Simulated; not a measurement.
{"material": "Pna2₁ MgSiN₂(010) on Pmc2₁ AlInN₂(010) [wurtzite (10-10)]", "family": "junctions of semiconductors and insulators", "design": {"substrate": "AlInN2", "film": "MgSiN2", "fit": 1}, "method": "One abrupt interface between two stoichiometric slabs in vacuum, at 0 K, with the film strained to the substrate. Indices are on the axes of each space group's standard setting. Each crystal was relaxed beforehand in r²SCAN+rVV10 in VASP. The learned potential PET-MAD ranked its faces and endings, and with D3 chose the arrangement, and but for magnetic metals and some other magnets set the film's thinning and inner displacements and each slab's far face, which DFT holds as they are. r²SCAN+rVV10 in our DFT code (PAW, 480 eV, dipole correction) relaxed up to 6 Å on each side of the interface, and the same atoms of each slab alone, for up to three pairs of endings. The values are those of the pair with the highest work of separation less the cost of its two cuts, which is the potential's less what the bare slabs gain in DFT. Band edges are those of the unstrained bulk crystals in HSE06, plus any spin–orbit shift from r²SCAN in VASP, lined up by the atoms' potentials in each slab's middle, and followed to the interface along any field there.", "check_against_measurements": {"summary": "The valence offsets were compared with published measurements on 103 pairs, whatever face was measured, and the conduction offsets on 40, many of them derived from measured gaps. They were 0.91 and 0.93 eV off (root mean square). Half of the valence offsets were within 0.38 eV, but 19 missed by over 1 eV, and the worst by 3.9 eV. Sorted afterwards, those with a face that is said to be made neutral by a partly filled plane, or with a warning of a field, did no better than predicting no change, and those with a gap of over 6 eV were about 1.2 eV off. The work and the dipole are unchecked. About a fifth of the library was added after this comparison: most of its magnets, ordered alloys and semimetals, every crystal of over 24 atoms, and those with Pr, Nd or a noble gas.", "properties": {"valence offset": {"bar": "missed, with a mean error in a change of 0.92 eV, against a bar of 0.35 and 1.76 for predicting no change", "least_change_taken_as_resolved": "0.95 eV"}, "conduction offset": {"bar": "missed, with a mean error in a change of 0.70 eV, against a bar of 0.35 and 1.42 for predicting no change", "least_change_taken_as_resolved": "0.95 eV"}}}, "warnings": ["Under this face, AlInN₂'s ordered cell has planes with unlike shares of In and Al, where a random alloy's are alike. So its bare levels and the values belong to this ordering and ending, and needn't be the alloy's.", "AlInN₂ is a small ordered cell, which stands for a crystal whose mixed atoms are usually disordered. Its gap and band edges may differ from a random one's by a few tenths of an eV.", "Nothing tests how far the two crystals would react in time, or whether this interface could be grown. Other faces, endings or oxygen contents can give very different values."], "substrate": {"formula": "AlInN2", "space_group": "Pmc2_1", "lattice_lengths_A": [3.288, 5.762, 5.368], "face": "(010)", "cells_in_the_ending": 1, "outer_planes_before_relaxing": "InN, AlN at 1.0 Å, AlN at 2.7 Å", "on_the_relaxed_bare_face": "each element's outermost atom lies at a depth of 0.0 Å for N, 0.1 Å for In and 0.8 Å for Al", "hse06_gap_eV": 2.51, "r2scan_rvv10_gap_without_spin_orbit_coupling_eV": 1.75, "spin_orbit_coupling_included": true, "bare_ionisation_energy_eV": 6.04, "bare_electron_affinity_eV": 3.53}, "film": {"formula": "MgSiN2", "space_group": "Pna2_1", "lattice_lengths_A": [5.261, 6.445, 4.974], "face": "(010)", "cells_in_the_ending": 1, "outer_planes_before_relaxing": "MgSiN, N at 0.4 Å, MgSiN at 1.7 Å, N at 2.0 Å", "on_the_relaxed_bare_face": "each element's outermost atom lies at a depth of 0.0 Å for N, 0.1 Å for Mg and 0.5 Å for Si", "note": "The lattice lengths are the unstrained crystal's, and the bare levels the strained film's.", "hse06_gap_eV": 5.59, "r2scan_rvv10_gap_without_spin_orbit_coupling_eV": 4.77, "spin_orbit_coupling_included": false, "bare_ionisation_energy_eV": 6.52, "bare_electron_affinity_eV": 0.94}, "fit": "2 cells of MgSiN₂(010) on 3 of AlInN₂(010), with [100] along [001], in 53.0 Å² and 192 atoms; the film is strained by +2.0% and −0.8% in the plane and −0.5% along its normal", "values": {"valence_offset_eV": 0.36, "conduction_offset_eV": 3.43, "work_of_separation_J_per_m2": 1.78, "shortest_distance_across_A": 1.82, "interface_dipole_eV": 0.84, "alignment": "staggered (type II), with the lower conduction edge in AlInN₂ and the higher valence edge in MgSiN₂"}, "standard_errors": {}, "definitions": {"valence_offset_eV": "The film's valence edge less the substrate's.", "conduction_offset_eV": "The film's conduction edge less the substrate's.", "work_of_separation_J_per_m2": "The energy to part the interface into two relaxed slabs, with the film still strained.", "shortest_distance_across_A": "The shortest distance between an atom of the substrate and one of the film.", "interface_dipole_eV": "How far joining raises the film's levels against the substrate's, from where a common vacuum level puts them."}, "search": ["the learned potential PET-MAD, with D3's dispersion, relaxed 32 placings of 2 pairs of endings, and has a work of separation of 1.75 J/m² for this one", "AlInN₂ ends, before relaxing and in one cell of its face, in InN, AlN at 1.0 Å, AlN at 2.7 Å", "MgSiN₂ ends, before relaxing and in one cell of its face, in MgSiN, N at 0.4 Å, MgSiN at 1.7 Å, N at 2.0 Å", "AlInN₂'s indices are on its ordered cell's axes, and its (010) is the (10-10) face of its parent wurtzite"], "other_endings": ["in the same DFT with MgSiN₂ ending in another arrangement of the same planes, which ranks 0.19 J/m² behind: valence offset −1.01 eV, conduction offset +2.06 eV, dipole −0.52 eV and work of separation 1.80 J/m², with a bare ionisation energy of 6.53 eV for MgSiN₂ and Mg–N nearest across (its joined cell's furthest atom, of Si, moved 0.46 Å)"], "bonding": "shortest distance across 1.82 Å (Si–N, the film's atom first); contacts within 1.17 times their covalent radii and 0.7 Å of both atoms' shortest: Si–N 3.8 per nm² at 1.82–1.88 Å, N–In 3.8 per nm² at 2.10–2.15 Å, Mg–In 1.9 per nm² at 3.06 Å", "structure": {"cell_A": [[0.0, 5.368, 0.0], [-9.864, 0.0, 0.0], [0.0, 0.0, 53.76]], "symbols": "In N Al N N Al N In In N Al N N Al N In In N Al N N Al N In In N Al N N Al N In In N Al N N Al N In In N Al N N Al N In In N Al N N Al N In In N Al N N Al N In In N Al N N Al N In In N Al N N Al N In In N Al N N Al N In In N Al N N Al N In N Si Mg N N Mg Si N N Si Mg N N Mg Si N N Si Mg N N Mg Si N N Si Mg N N Mg Si N N Si Mg N N Mg Si N N Si Mg N N Mg Si N N Si Mg N N Mg Si N N Si Mg N N Mg Si N N Si Mg N N Mg Si N N Si Mg N N Mg Si N N Si Mg N N Mg Si N N Si Mg N N Mg Si N", "substrate_atoms": 96, "positions_from_the_learned_potential_A": [[-6.58, 5.17, 6.73], [-6.58, 3.13, 6.57], [-4.93, 2.66, 7.35], [-4.93, 0.78, 7.59], [-4.93, 3.48, 9.12], [-4.93, 5.35, 9.33], [-6.58, 0.51, 10.15], [-6.58, 2.69, 10.21], [-6.58, 5.36, 12.24], [-6.58, 3.18, 12.32], [-4.93, 2.67, 13.19], [-4.93, 0.8, 13.34], [-4.93, 3.48, 14.88], [-4.93, 5.36, 15.04], [-6.58, 0.5, 15.9], [-6.58, 2.68, 15.98], [-6.58, 5.36, 18.01], [-6.58, 3.18, 18.09], [-4.93, 2.67, 18.95], [-4.93, 0.8, 19.1], [-4.93, 3.48, 20.65], [-4.93, 5.36, 20.8], [-6.58, 0.5, 21.66], [-6.58, 2.68, 21.74], [-6.61, 0.02, 23.78], [-6.61, 3.2, 23.86], [-4.98, 2.66, 24.66], [-4.95, 0.78, 24.87], [-4.94, 3.44, 26.38], [-4.9, 5.31, 26.56], [-6.42, 0.59, 27.68], [-6.51, 2.76, 27.64], [-3.29, 5.17, 6.73], [-3.29, 3.13, 6.57], [-1.64, 2.66, 7.35], [-1.65, 0.78, 7.59], [-1.65, 3.48, 9.12], [-1.64, 5.35, 9.33], [-3.29, 0.51, 10.15], [-3.29, 2.69, 10.21], [-3.29, 5.36, 12.24], [-3.29, 3.18, 12.32], [-1.64, 2.67, 13.19], [-1.64, 0.8, 13.34], [-1.64, 3.48, 14.88], [-1.64, 5.36, 15.04], [-3.29, 0.5, 15.9], [-3.29, 2.68, 15.98], [-3.29, 5.36, 18.01], [-3.29, 3.18, 18.09], [-1.64, 2.67, 18.95], [-1.64, 0.8, 19.1], [-1.64, 3.48, 20.65], [-1.64, 5.36, 20.8], [-3.29, 0.5, 21.66], [-3.29, 2.68, 21.74], [-3.32, 5.35, 23.73], [-3.32, 3.17, 23.82], [-1.62, 2.64, 24.57], [-1.62, 0.78, 24.72], [-1.66, 3.42, 26.24], [-1.64, 5.29, 26.37], [-3.2, 0.29, 27.24], [-3.28, 2.34, 27.1], [-0.0, 5.17, 6.73], [-0.0, 3.13, 6.57], [-8.22, 2.66, 7.35], [-8.22, 0.78, 7.59], [-8.22, 3.48, 9.12], [-8.22, 5.35, 9.33], [-0.0, 0.51, 10.15], [-0.0, 2.69, 10.21], [0.0, 5.36, 12.24], [0.0, 3.18, 12.32], [-8.22, 2.67, 13.19], [-8.22, 0.8, 13.34], [-8.22, 3.48, 14.88], [-8.22, 5.36, 15.04], [0.0, 0.5, 15.9], [0.0, 2.68, 15.98], [0.0, 5.36, 18.01], [0.0, 3.18, 18.09], [-8.22, 2.67, 18.95], [-8.22, 0.8, 19.1], [-8.22, 3.48, 20.65], [-8.22, 5.36, 20.8], [0.0, 0.5, 21.66], [0.0, 2.68, 21.74], [-9.78, 0.01, 23.76], [-9.81, 3.19, 23.84], [-8.21, 2.7, 24.8], [-8.2, 0.82, 25.02], [-8.21, 3.55, 26.55], [-8.2, 0.07, 26.78], [-0.2, 0.58, 27.45], [-0.11, 2.75, 27.47], [-1.19, 1.24, 47.19], [-0.65, 2.7, 46.7], [-3.21, 1.16, 47.05], [-8.89, 3.08, 46.82], [-1.49, 3.65, 45.59], [-0.79, 0.17, 45.49], [-3.21, 3.75, 45.42], [-8.56, 0.08, 45.24], [-8.56, 2.76, 44.0], [-3.19, 1.05, 43.84], [-0.81, 2.89, 43.76], [-1.47, 0.94, 43.64], [-8.87, 0.42, 42.41], [-3.26, 3.84, 42.24], [-0.73, 0.31, 42.22], [-1.16, 3.97, 42.03], [-1.15, 1.29, 40.81], [-0.73, 2.99, 40.62], [-3.26, 1.16, 40.6], [-8.87, 3.1, 40.43], [-1.47, 3.64, 39.2], [-0.8, 0.22, 39.03], [-3.19, 3.75, 39.01], [-8.55, 0.08, 38.82], [-8.55, 2.77, 37.6], [-3.19, 1.06, 37.41], [-0.8, 2.9, 37.39], [-1.47, 0.95, 37.22], [-8.87, 0.42, 35.99], [-3.26, 3.84, 35.82], [-0.73, 0.31, 35.8], [-1.16, 3.97, 35.61], [-1.15, 1.29, 34.39], [-0.72, 2.98, 34.22], [-3.25, 1.18, 34.18], [-8.86, 3.08, 34.12], [-1.45, 3.61, 32.79], [-0.88, 0.2, 32.53], [-3.16, 3.77, 32.57], [-8.63, 0.03, 32.49], [-8.74, 2.69, 31.41], [-3.29, 1.11, 30.9], [-0.96, 2.78, 30.93], [-1.6, 0.82, 30.41], [-8.78, 0.48, 29.7], [-2.91, 4.53, 29.18], [-0.46, 0.18, 29.2], [-0.82, 3.84, 29.19], [-6.12, 1.24, 47.19], [-5.58, 2.7, 46.7], [-8.15, 1.16, 47.05], [-3.96, 3.08, 46.82], [-6.42, 3.65, 45.59], [-5.72, 0.17, 45.49], [-8.15, 3.75, 45.42], [-3.62, 0.08, 45.24], [-3.63, 2.76, 44.0], [-8.12, 1.05, 43.84], [-5.74, 2.89, 43.76], [-6.4, 0.94, 43.64], [-3.93, 0.42, 42.41], [-8.19, 3.84, 42.24], [-5.66, 0.31, 42.22], [-6.09, 3.97, 42.03], [-6.09, 1.29, 40.81], [-5.66, 2.99, 40.62], [-8.19, 1.16, 40.6], [-3.94, 3.1, 40.43], [-6.4, 3.64, 39.2], [-5.73, 0.22, 39.03], [-8.12, 3.75, 39.01], [-3.62, 0.08, 38.82], [-3.62, 2.77, 37.6], [-8.12, 1.06, 37.41], [-5.73, 2.9, 37.39], [-6.4, 0.95, 37.22], [-3.94, 0.42, 35.99], [-8.19, 3.84, 35.82], [-5.66, 0.31, 35.8], [-6.09, 3.97, 35.61], [-6.09, 1.29, 34.39], [-5.66, 3.0, 34.2], [-8.21, 1.14, 34.2], [-3.94, 3.13, 33.98], [-6.42, 3.63, 32.78], [-5.69, 0.2, 32.59], [-8.16, 3.72, 32.69], [-3.52, 0.14, 32.39], [-3.5, 2.84, 31.12], [-8.18, 1.08, 31.14], [-5.62, 2.84, 30.96], [-6.5, 0.99, 30.87], [-4.29, 0.47, 29.71], [-8.36, 3.88, 29.85], [-5.94, 0.14, 29.43], [-6.38, 3.85, 29.43]], "relaxed_positions_A": [[-6.58, 5.17, 6.73], [-6.58, 3.13, 6.57], [-4.93, 2.66, 7.35], [-4.93, 0.78, 7.59], [-4.93, 3.48, 9.12], [-4.93, 5.35, 9.33], [-6.58, 0.51, 10.15], [-6.58, 2.69, 10.21], [-6.58, 5.36, 12.24], [-6.58, 3.18, 12.32], [-4.93, 2.67, 13.19], [-4.93, 0.8, 13.34], [-4.93, 3.48, 14.88], [-4.93, 5.36, 15.04], [-6.58, 0.5, 15.9], [-6.58, 2.68, 15.98], [-6.58, 5.36, 18.01], [-6.58, 3.18, 18.09], [-4.93, 2.67, 18.95], [-4.93, 0.8, 19.1], [-4.93, 3.48, 20.65], [-4.93, 5.36, 20.8], [-6.58, 0.5, 21.66], [-6.58, 2.68, 21.74], [-6.63, 0.02, 23.8], [-6.62, 3.2, 23.86], [-4.98, 2.67, 24.66], [-4.97, 0.79, 24.86], [-4.94, 3.46, 26.37], [-4.91, 5.33, 26.57], [-6.43, 0.6, 27.68], [-6.5, 2.76, 27.64], [-3.29, 5.17, 6.73], [-3.29, 3.13, 6.57], [-1.64, 2.66, 7.35], [-1.65, 0.78, 7.59], [-1.65, 3.48, 9.12], [-1.64, 5.35, 9.33], [-3.29, 0.51, 10.15], [-3.29, 2.69, 10.21], [-3.29, 5.36, 12.24], [-3.29, 3.18, 12.32], [-1.64, 2.67, 13.19], [-1.64, 0.8, 13.34], [-1.64, 3.48, 14.88], [-1.64, 5.36, 15.04], [-3.29, 0.5, 15.9], [-3.29, 2.68, 15.98], [-3.29, 5.36, 18.01], [-3.29, 3.18, 18.09], [-1.64, 2.67, 18.95], [-1.64, 0.8, 19.1], [-1.64, 3.48, 20.65], [-1.64, 5.36, 20.8], [-3.29, 0.5, 21.66], [-3.29, 2.68, 21.74], [-3.32, 5.35, 23.75], [-3.32, 3.17, 23.82], [-1.62, 2.65, 24.58], [-1.62, 0.78, 24.73], [-1.66, 3.44, 26.24], [-1.65, 5.3, 26.4], [-3.22, 0.32, 27.23], [-3.28, 2.38, 27.11], [-0.0, 5.17, 6.73], [-0.0, 3.13, 6.57], [-8.22, 2.66, 7.35], [-8.22, 0.78, 7.59], [-8.22, 3.48, 9.12], [-8.22, 5.35, 9.33], [-0.0, 0.51, 10.15], [-0.0, 2.69, 10.21], [0.0, 5.36, 12.24], [0.0, 3.18, 12.32], [-8.22, 2.67, 13.19], [-8.22, 0.8, 13.34], [-8.22, 3.48, 14.88], [-8.22, 5.36, 15.04], [0.0, 0.5, 15.9], [0.0, 2.68, 15.98], [0.0, 5.36, 18.01], [0.0, 3.18, 18.09], [-8.22, 2.67, 18.95], [-8.22, 0.8, 19.1], [-8.22, 3.48, 20.65], [-8.22, 5.36, 20.8], [0.0, 0.5, 21.66], [0.0, 2.68, 21.74], [-9.78, 0.01, 23.78], [-9.81, 3.2, 23.84], [-8.22, 2.71, 24.82], [-8.21, 0.83, 25.04], [-8.23, 3.55, 26.56], [-8.21, 0.08, 26.81], [-0.21, 0.58, 27.47], [-0.13, 2.75, 27.51], [-1.18, 1.25, 47.22], [-0.65, 2.71, 46.74], [-3.21, 1.18, 47.08], [-8.89, 3.09, 46.85], [-1.48, 3.66, 45.62], [-0.79, 0.18, 45.52], [-3.21, 3.76, 45.45], [-8.55, 0.09, 45.27], [-8.55, 2.77, 44.04], [-3.19, 1.06, 43.87], [-0.8, 2.9, 43.79], [-1.46, 0.95, 43.67], [-8.86, 0.43, 42.44], [-3.26, 3.85, 42.27], [-0.72, 0.32, 42.25], [-1.15, 3.98, 42.06], [-1.15, 1.3, 40.84], [-0.72, 3.0, 40.66], [-3.26, 1.17, 40.63], [-8.86, 3.11, 40.46], [-1.47, 3.65, 39.23], [-0.79, 0.23, 39.06], [-3.19, 3.76, 39.04], [-8.55, 0.09, 38.85], [-8.55, 2.78, 37.63], [-3.19, 1.07, 37.45], [-0.79, 2.91, 37.43], [-1.47, 0.96, 37.26], [-8.86, 0.43, 36.02], [-3.26, 3.85, 35.85], [-0.72, 0.32, 35.83], [-1.15, 3.98, 35.65], [-1.15, 1.3, 34.43], [-0.71, 3.0, 34.26], [-3.25, 1.19, 34.22], [-8.85, 3.09, 34.13], [-1.44, 3.62, 32.81], [-0.87, 0.21, 32.57], [-3.15, 3.8, 32.6], [-8.62, 0.05, 32.51], [-8.71, 2.71, 31.41], [-3.28, 1.13, 30.91], [-0.91, 2.78, 30.98], [-1.59, 0.84, 30.45], [-8.78, 0.48, 29.71], [-2.94, 4.4, 29.39], [-0.47, 0.17, 29.22], [-0.85, 3.83, 29.22], [-6.11, 1.25, 47.22], [-5.58, 2.71, 46.74], [-8.14, 1.18, 47.08], [-3.96, 3.09, 46.85], [-6.42, 3.66, 45.62], [-5.72, 0.18, 45.52], [-8.14, 3.76, 45.45], [-3.62, 0.09, 45.27], [-3.62, 2.77, 44.04], [-8.12, 1.06, 43.87], [-5.73, 2.9, 43.79], [-6.4, 0.95, 43.67], [-3.93, 0.43, 42.44], [-8.19, 3.85, 42.27], [-5.65, 0.32, 42.25], [-6.08, 3.98, 42.06], [-6.08, 1.3, 40.84], [-5.65, 3.0, 40.66], [-8.19, 1.17, 40.63], [-3.93, 3.11, 40.46], [-6.4, 3.65, 39.23], [-5.72, 0.23, 39.06], [-8.12, 3.76, 39.04], [-3.62, 0.09, 38.85], [-3.61, 2.78, 37.63], [-8.12, 1.07, 37.45], [-5.72, 2.91, 37.43], [-6.4, 0.96, 37.26], [-3.93, 0.43, 36.02], [-8.19, 3.85, 35.85], [-5.65, 0.32, 35.83], [-6.08, 3.98, 35.65], [-6.08, 1.3, 34.43], [-5.66, 3.01, 34.23], [-8.2, 1.15, 34.23], [-3.93, 3.14, 34.0], [-6.41, 3.64, 32.81], [-5.69, 0.21, 32.62], [-8.15, 3.73, 32.71], [-3.52, 0.16, 32.41], [-3.5, 2.88, 31.12], [-8.16, 1.09, 31.16], [-5.63, 2.85, 31.0], [-6.48, 0.99, 30.88], [-4.26, 0.5, 29.7], [-8.32, 3.89, 29.85], [-5.91, 0.16, 29.44], [-6.34, 3.86, 29.43]], "largest_force_eV_per_A": 0.043}, "run_times": ["structure search with the learned potential PET-MAD and D3 (192 atoms): 681 s on 16 vCPUs (AMD EPYC).", "r²SCAN+rVV10 potentials and edges of a bulk crystal in our DFT code, 2 runs (8 to 16 atoms): 5 to 6 s each on 16 vCPUs (AMD EPYC).", "HSE06 band edges of a bulk crystal in our DFT code, 2 runs (8 to 16 atoms): 9 to 16 s each on 16 vCPUs (AMD EPYC).", "r²SCAN+rVV10 relaxation of a slab in our DFT code, 5 runs (96 to 192 atoms): 42 to 509 s each on 16 vCPUs (AMD EPYC, Intel Xeon).", "r²SCAN+rVV10 single point of a slab in our DFT code, 5 runs (96 to 192 atoms): 25 to 109 s each on 16 vCPUs (AMD EPYC, Intel Xeon)."]}